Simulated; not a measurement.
{"reaction": "SiBr4 + Al(CH3)3 → SiBr3CH3 + Al(CH3)2Br", "what": "Exchange of ligands in the gas: Br on Si changes places with CH3 on the Al of Al(CH3)3.", "about": "One reaction of two uncharged molecules in the gas. The first is a precursor for atomic layer or chemical vapour deposition, a fragment of one or the product of its earlier exchanges, and the other a co-reactant, etchant, by-product or radical that it may meet. Such reactions run where doses overlap, and are only analogues of those on a surface. The reaction was listed by rule, so the same pair may react faster in another way, and its molecules may never have been made. Each is taken as a monomer, though some, such as BH3 and many of Al's, dimerise. Formulas show which atoms are joined, and no multiple bonds.", "method": {"program": "PySCF 2.15.1, in Gaussian basis sets with density fitting. Elements beyond Kr have scalar-relativistic core potentials, and lighter ones no relativity.", "search": "The learned potential OrbMol-v2 searched each molecule's shapes, conformers and spins. It sought the path from random guesses with the bonds half made, and by drawing the free molecules together, and followed each saddle down on both sides. Isomers of one complex are taken to interconvert freely.", "structures": "The lowest few forms of each molecule and the lowest path's saddles were relaxed in ωB97X-D3(BJ), in def2-TZVP with def2-SVP on C and H. So were that path's intermediates, and the reactants' complex and the deepest one where the potential binds them by over 34 kJ/mol, in one whole spin. That functional also gave the harmonic vibrations (by finite differences), the dipoles, the Mayer bond orders and the Hirshfeld charges, whose free atoms are spherical, spin-restricted Hartree–Fock ones.", "energies": "Single points on those structures in def2-TZVPD, with no counterpoise correction. ωB97M-V is the main method, and each molecule has the spin that is lowest in it. Open shells are unrestricted, and so is a singlet saddle, pair's complex or molecule with a partly filled d shell, where ωB97X-D3(BJ) finds that lower. Those states were tested for stability only in that functional, from which the others start. The d⁰ molecules of Cr, Ru and Os were tested too, unless a doubt says otherwise, but are taken as open shells only where all four functionals prefer that by 8 kJ/mol or more, since exact exchange favours it. Other singlet molecules are restricted and untested. r²SCAN has no exact exchange, and usually puts barriers too low. Spin–orbit coupling is left out, but for the levels of free O, OH and halogen atoms, which are from separate first-order PBE0 runs in our DFT code.", "CCSD(T)": "On restricted Hartree–Fock orbitals with a frozen core, in def2-TZVPP, plus MP2's change on going to def2-QZVPP. It isn't extrapolated to a complete basis. Transition metals' outer s and p shells, and the d shells of Ga to Br and In to I, are correlated in these valence bases with no counterpoise correction, which overbinds their saddles and complexes (by up to 26 kJ/mol, or 39%, in a few tests in MP2).", "thermal_terms": "Ideal gases at 1 bar, of rigid rotors with unscaled harmonic vibrations, each in one conformer. The entropy of modes under about 100 cm⁻¹ is damped by Grimme's formula. All the methods share these terms.", "rates": "Transition-state theory from the free reactants over each saddle, with Eckart's tunnelling. That is in series with their meeting, as hard spheres 5 Å across, and with the products' parting, by detailed balance with such a meeting (or for a single product, with its falling apart at kT/h). They're forward rates, in the limit of high pressure, with any complex in a steady state. An error of 10 kJ/mol changes one eightfold at 300 °C. The shared entropies' error can be tenfold too, and isn't in the spread."}, "known_errors": ["Against measurements on small molecules, ωB97M-V missed three of our five marks. Its reaction enthalpies are off by 7 kJ/mol on average (8%) in 27 cases with no transition metal, which passed, and by 20 (24%) in 14 with one, which missed. Its 16 rates of abstraction are off threefold on average, which passed. Its 12 other rates are off twentyfold, and their changes between like cases by 106%, which missed. The worst are its only two of transition metals: Ti(NMe2)4 with NH3 is ten million times too slow, for no known reason, and Fe(CO)4 with H2, which changes spin, 20,000 times too fast. Its 20 activation energies are off by 7 kJ/mol (42%), which missed. In that order CCSD(T), which lacks that Ti case, is off by 6%, 16%, elevenfold, eightfold and 21%. Four more cases have no calculated rate. Nearly all the rates are of silanes and germanes, and none is of Mo, W, Ru, Rh or Ir, nor of an exchange between centres, a silylation, an addition to an oxo or a transfer of O.", "In 47 random cases with a rate, most of them small, a separate search from other random starts gave one over ten times higher in 1 (2%), by 300,000 times, and over ten times lower in 2.", "DFT refines only the potential's lowest saddle for a stage, unless that fails. "], "molecules": {"SiBr4": {"spin": "singlet", "reacting_bonds": ["Si–Br 2.18 Å, order 1.26"], "charges_e": ["Si +0.25"], "dipole_D": 0.01, "symmetry_number": 12}, "Al(CH3)3": {"spin": "singlet", "reacting_bonds": ["Al–C 1.96 Å, order 1.05"], "dipole_D": 0.01, "symmetry_number": 6}, "SiBr3CH3": {"spin": "singlet", "reacting_bonds": ["Si–C 1.84 Å, order 1.20"], "charges_e": ["Si +0.30"], "dipole_D": 1.94, "symmetry_number": 3}, "Al(CH3)2Br": {"spin": "singlet", "reacting_bonds": ["Al–Br 2.27 Å, order 1.12"], "charges_e": ["Al +0.55"], "dipole_D": 2.3, "symmetry_number": 2}}, "reaction_enthalpy_at_298_K_kJ_mol": {"ωB97M-V": -110.9, "PW6B95-D3(BJ)": -108.7, "PBE0-D3(BJ)": -110.7, "r²SCAN-D4": -111.8, "CCSD(T)": -112.2, "range": "3.5 kJ/mol, 3% of their mean size", "signs": "agree"}, "of_which_zero_point_kJ_mol": 6.1, "reaction_entropy_at_298_K_J_mol_K": 14.3, "ωB97M-V_reaction_free_energy_at_1_bar_kJ_mol": {"100 °C": -116.7, "200 °C": -118.8, "300 °C": -121.0, "400 °C": -123.2}, "paths": [{"whole_spin": "singlet", "tries": 128, "path": "The lowest found. A lower one may exist.", "stages": [{"saddle_between": "the reactants' complex and the products' complex, by descents on the potential, whose saddle is like this one", "imaginary_mode_cm-1": "194i", "enthalpy_over_the_free_reactants_at_298_K_kJ_mol": {"ωB97M-V": 75.3, "PW6B95-D3(BJ)": 65.6, "PBE0-D3(BJ)": 65.5, "r²SCAN-D4": 73.5, "range": "9.8 kJ/mol, 14% of their mean size", "signs": "agree"}, "of_which_zero_point_kJ_mol": 8.3, "entropy_at_298_K_J_mol_K": -181.3, "parting": ["Si–Br 2.29 Å, order 0.93", "Al–C 2.04 Å, order 0.71"], "forming": ["Si–C 2.44 Å, order 0.46", "Al–Br 2.50 Å, order 0.46"], "charge_on_the_first_reactants_atoms_e": 0.07, "structure_Å": "Br 0.00 0.00 0.00; Si -1.82 -1.17 0.70; Br -2.78 0.51 1.76; Br -2.36 -1.94 -1.30; Br -0.56 -2.50 2.08; Al -2.64 -3.86 1.86; C -2.24 -5.13 0.44; H -1.56 -4.74 -0.33; H -1.78 -6.04 0.87; H -3.16 -5.45 -0.08; C -3.86 -2.29 1.40; H -4.21 -1.96 2.39; H -4.48 -3.17 1.10; H -4.21 -1.56 0.67; C -3.08 -4.38 3.68; H -4.07 -4.87 3.73; H -2.35 -5.10 4.08; H -3.11 -3.52 4.37"}], "lowest_complexes_found": [{"what": "the products' complex", "enthalpy_over_the_free_reactants_at_298_K_kJ_mol": {"ωB97M-V": -142.6, "PW6B95-D3(BJ)": -143.1, "PBE0-D3(BJ)": -145.1, "r²SCAN-D4": -140.7, "range": "4.4 kJ/mol, 3% of their mean size", "signs": "agree"}, "entropy_at_298_K_J_mol_K": -155.2, "parting": ["Si–Br 3.96 Å, order 0.02", "Al–C 4.01 Å, order 0.00"], "forming": ["Si–C 1.83 Å, order 1.22", "Al–Br 2.30 Å, order 1.01"], "other_bonds_between_the_two": ["Br–Al 2.71 Å, order 0.32"], "charge_on_the_first_reactants_atoms_e": -0.01}]}], "rates": {"°C": [100, 200, 300, 400], "log10_rate_constant_cm3_per_molecule_and_s": {"ωB97M-V": [-26.4, -24.0, -22.3, -21.1], "PW6B95-D3(BJ)": [-25.0, -22.9, -21.4, -20.4], "PBE0-D3(BJ)": [-25.0, -22.9, -21.4, -20.4], "r²SCAN-D4": [-26.1, -23.8, -22.2, -21.0], "range": [1.4, 1.1, 0.9, 0.7]}, "ωB97M-V_log10_chance_per_collision": [-16.9, -14.5, -12.9, -11.7], "ωB97M-V_limited_at_300_°C_by": "a saddle", "ωB97M-V_tunnelling_factor_at_the_highest_saddle": [1.0, 1.0, 1.0, 1.0]}, "run_times": ["search over shapes, conformers and spins, with the learned potential OrbMol-v2, 4 runs (5 to 13 atoms): 15 to 26 s each on 4 vCPUs (AMD EPYC, Intel Xeon).", "ωB97X-D3(BJ) relaxations and vibrations, and single points in four functionals, in PySCF, 2 runs (5 to 8 atoms): 312 to 390 s each on 8 vCPUs (AMD EPYC).", "ωB97X-D3(BJ) relaxations and vibrations, and single points in four functionals, in PySCF, 2 runs (10 to 13 atoms): 243 to 320 s each on 4 vCPUs (AMD EPYC).", "search for a reaction's path, with the learned potential OrbMol-v2, 2 runs (18 atoms): 276 to 515 s each on 16 vCPUs (AMD EPYC, Intel Xeon).", "ωB97X-D3(BJ) saddle search and vibrations, and single points in four functionals, in PySCF (18 atoms): 2,071 s on 16 vCPUs (AMD EPYC).", "ωB97X-D3(BJ) relaxation of a complex, its vibrations, and single points in four functionals, in PySCF (18 atoms): 2,350 s on 16 vCPUs (AMD EPYC).", "CCSD(T) in a triple-zeta basis, and MP2 in that and a quadruple-zeta one, in PySCF, 2 runs (5 to 8 atoms): 351 to 587 s each on 16 vCPUs (AMD EPYC).", "CCSD(T) in a triple-zeta basis, and MP2 in that and a quadruple-zeta one, in PySCF, 2 runs (10 to 13 atoms): 348 to 398 s each on 8 vCPUs (AMD EPYC)."]}